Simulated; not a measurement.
{"property": "energy of slip along a plane", "host": "BN", "host_structure": "zinc-blende", "slip": "slip by 1/2[1 -1 0] on (1 1 1), in the shuffle set", "condition": "−3% of normal strain", "series": ["The slip by 1/2[1 -1 0] on (1 1 1), in the shuffle set in zinc-blende BN, by normal strain"], "definition": "It's the generalised stacking-fault energy: the excess over the perfect crystal, for each unit of area, as the crystal above a plane slips on that below. Its highest value is the unstable fault energy, and isn't a dislocation's Peierls barrier. On the straight path the atoms and the cell relax only along the normal. Its second half mirrors its first. On the free path they also relax sideways, at right angles to the vector. No atom relaxes along the vector, and the plane keeps its smallest cell, so a lower route may exist. The strain lies along the normal, with the plane's lattice held. Every functional's energy is at r²SCAN's constant normal stress, and counts the work done against that, which is most of the strain's effect, so their agreement on it says little.", "method": "r²SCAN, with plane waves and PAW, in a leaning periodic cell of 22 atoms with no vacuum, and one slip plane in its 22 Å. The learned potential PET-MAD mapped 99 shifts, up to 0.9 Å to either side of the straight path, in the unstrained neutral crystal. Its lowest route gave the free path's starts. The plane waves faded out smoothly about a cutoff of 510 eV, with Gaussian smearing of 0.05 eV, and energies are taken to zero width. It was relaxed on 11×11×1 k-points, and its energy is on 18×18×1. The DFT code's search for lower electronic states ran on each final structure, and included magnetic ones. HSE06, PBEsol and LDA repeated the highest points as single points on r²SCAN's structures, at 480, 480 and 480 eV. The structures were scaled by 0.999 for PBEsol and 0.992 for LDA, which brings the pure host to that functional's own volume. HSE06 took the coarser mesh, and its energies add r²SCAN's change from that to the finer one. There is no spin–orbit coupling, and no vibration or temperature. Neighbours are listed out to 1.91 Å, or to 1.22 times the nearest one's distance if that is more.", "known_errors": "The energy of slip hasn't been checked against measurements. Cells half as long again moved six curves' tops by 0.3% on average. A search on a wider grid, with about four times the points, found no lower unbroken path for any of 20 curves drawn at random. The effect of strain or of carriers hasn't been checked against measurements.", "geometry_r2SCAN": {"vector_in_the_printed_cells_ang": [1.276, -2.21, 0.0], "its_length_ang": 2.552, "gap_between_the_atomic_planes_ang": 1.521}, "straight_path": {"highest_energy_mJ_per_m2": {"r2SCAN": 8341, "HSE06": 8536, "PBEsol": 7843, "LDA": 8090}, "agreement": "The methods agree on the sign. They span 693, or 8% of their mean size.", "its_share_of_the_vector": 0.5, "steepest_slope_r2SCAN_GPa": 106.36, "curve_r2SCAN": {"share_of_the_vector": [0.1, 0.2, 0.3, 0.4, 0.5], "energy_mJ_per_m2": [630, 2452, 5058, 7412, 8341], "restoring_stress_GPa": [49.08, 91.33, 105.82, 70.2, 0.0], "expansion_along_the_normal_ang": [0.01, 0.03, 0.09, 0.16, 0.2], "gap_on_the_mesh_eV": [4.94, 4.37, 3.5, 2.61, 2.77], "shortest_distance_across_the_plane_ang": ["B–N 1.54", "B–N 1.61", "B–N 1.75", "B–N 1.95", "B–N 2.13"]}, "at_the_highest_point_r2SCAN": {"on_the_coarser_mesh_mJ_per_m2": 8341, "nearest_inequivalent_atoms": [{"element": "B", "height_ang": -2.89, "neighbours_ang": "1 N at 1.537, 3 N at 1.553", "bader_charge_e": 2.26}, {"element": "N", "height_ang": -1.35, "neighbours_ang": "1 B at 1.537, 3 B at 1.557", "bader_charge_e": -2.33}, {"element": "B", "height_ang": -0.85, "neighbours_ang": "3 N at 1.557", "bader_charge_e": 2.15}, {"element": "N", "height_ang": 0.85, "neighbours_ang": "3 B at 1.550", "bader_charge_e": -2.11}, {"element": "B", "height_ang": 1.33, "neighbours_ang": "1 N at 1.540, 3 N at 1.550", "bader_charge_e": 2.28}, {"element": "N", "height_ang": 2.87, "neighbours_ang": "1 B at 1.540, 3 B at 1.554", "bader_charge_e": -2.26}], "cell_ang": [[2.552, 0.0, 0.0], [1.276, 2.21, 0.0], [0.638, 0.368, 22.439]], "atoms_ang": ["N 1.276 0.737 0.654", "B 2.552 1.474 1.148", "N 2.552 1.474 2.677", "B 3.829 2.210 3.170", "N 3.829 2.210 4.699", "B 1.276 0.737 5.193", "N 1.276 0.737 6.722", "B 2.552 1.474 7.214", "N 2.552 1.474 8.751", "B 3.829 2.210 9.253", "N 1.914 1.105 10.959", "B 3.191 1.842 11.441", "N 3.191 1.842 12.981", "B 0.638 0.368 13.473", "N 0.638 0.368 15.003", "B 1.914 1.105 15.497", "N 1.914 1.105 17.025", "B 3.191 1.842 17.519", "N 3.191 1.842 19.048", "B 0.638 0.368 19.542", "N 0.638 0.368 21.071", "B 1.914 1.105 21.564"]}}, "free_path": {"highest_energy_mJ_per_m2": {"r2SCAN": 7680, "HSE06": 7843, "PBEsol": 7170, "LDA": 7395}, "agreement": "The methods agree on the sign. They span 673, or 9% of their mean size.", "its_share_of_the_vector": 0.5, "curve_r2SCAN": {"share_of_the_vector": [0.1, 0.2, 0.3, 0.4, 0.5, 0.6, 0.7, 0.8, 0.9], "energy_mJ_per_m2": [627, 2400, 4854, 6944, 7680, 6944, 4854, 2400, 627], "restoring_stress_GPa": [48.5, 87.64, 97.51, 58.56, 0.0, -58.55, -97.51, -87.64, -48.5], "expansion_along_the_normal_ang": [0.01, 0.03, 0.07, 0.12, 0.15, 0.12, 0.07, 0.03, 0.01], "move_to_the_side_ang": [-0.02, -0.09, -0.18, -0.31, -0.39, -0.31, -0.18, -0.09, -0.02], "gap_on_the_mesh_eV": [4.94, 4.34, 3.5, 2.91, 2.89, 2.91, 3.5, 4.34, 4.94], "shortest_distance_across_the_plane_ang": ["B–N 1.54", "B–N 1.61", "B–N 1.74", "B–N 1.93", "B–N 2.12", "B–N 1.93", "B–N 1.74", "B–N 1.61", "B–N 1.54"]}, "at_the_highest_point_r2SCAN": {"on_the_coarser_mesh_mJ_per_m2": 7680, "nearest_inequivalent_atoms": [{"element": "B", "height_ang": -2.86, "neighbours_ang": "1 N at 1.536, 3 N at 1.554", "bader_charge_e": 2.27}, {"element": "N", "height_ang": -1.32, "neighbours_ang": "1 B at 1.517, 1 B at 1.536, 2 B at 1.572", "bader_charge_e": -2.34}, {"element": "B", "height_ang": -0.83, "neighbours_ang": "1 N at 1.517, 2 N at 1.572", "bader_charge_e": 2.18}, {"element": "N", "height_ang": 0.83, "neighbours_ang": "1 B at 1.534, 2 B at 1.565", "bader_charge_e": -2.11}, {"element": "B", "height_ang": 1.32, "neighbours_ang": "2 N at 1.534, 2 N at 1.565", "bader_charge_e": 2.28}, {"element": "N", "height_ang": 2.86, "neighbours_ang": "1 B at 1.535, 3 B at 1.554", "bader_charge_e": -2.27}], "cell_ang": [[2.552, 0.0, 0.0], [1.276, 2.21, 0.0], [0.298, 0.172, 22.389]], "atoms_ang": ["N 1.380 0.797 0.683", "B 2.656 1.533 1.177", "N 2.656 1.534 2.705", "B 3.932 2.270 3.200", "N 3.932 2.270 4.728", "B 1.379 0.796 5.222", "N 1.380 0.797 6.750", "B 2.658 1.534 7.244", "N 2.636 1.522 8.779", "B 3.879 2.240 9.271", "N 1.686 0.973 10.930", "B 2.944 1.699 11.425", "N 2.956 1.707 12.960", "B 0.403 0.233 13.454", "N 0.403 0.233 14.982", "B 1.679 0.970 15.477", "N 1.679 0.969 17.004", "B 2.955 1.706 17.499", "N 2.955 1.706 19.027", "B 0.402 0.232 19.521", "N 0.402 0.232 21.049", "B 1.678 0.969 21.544"]}}, "perfect_crystal_r2SCAN": {"space_group": "F-43m (216)", "unstrained_cell_to_which_the_indices_refer": {"a_ang": 3.61, "b_ang": 3.61, "c_ang": 3.61, "alpha": 90.0, "beta": 90.0, "gamma": 90.0}, "bulk_modulus_at_fixed_shape_and_sites_GPa": 391, "unstrained_gap_eV": 5.0, "stress_xx_yy_zz_GPa_tension_positive": [-2.7, -2.7, -33.5], "atoms": [{"element": "N", "neighbours_ang": "1 B at 1.521, 3 B at 1.556", "bader_charge_e": -2.27}, {"element": "B", "neighbours_ang": "1 N at 1.521, 3 N at 1.556", "bader_charge_e": 2.27}]}, "run_times": ["r²SCAN relaxation of the perfect crystal, in the DFT code (2 atoms): 6 s on 8 vCPUs (AMD EPYC).", "a search of paths of slip on the learned potential PET-MAD (12 atoms): 26 s on 16 vCPUs (AMD EPYC).", "r²SCAN single points of the perfect crystal, in the DFT code (22 atoms): 50 s on 8 vCPUs (Intel Xeon).", "r²SCAN relaxations and single points along a slip, in the DFT code, 3 runs (22 atoms): 53 to 751 s each on 16 vCPUs (AMD EPYC, Intel Xeon).", "HSE06 single points on r²SCAN's structures, in the DFT code (22 atoms): 353 s on 16 vCPUs (Intel Xeon).", "PBEsol search for the perfect crystal's volume, in the DFT code (2 atoms): 4 s on 8 vCPUs (AMD EPYC).", "PBEsol single points on r²SCAN's structures, in the DFT code (22 atoms): 65 s on 16 vCPUs (AMD EPYC).", "LDA search for the perfect crystal's volume, in the DFT code (2 atoms): 3 s on 8 vCPUs (AMD EPYC).", "LDA single points on r²SCAN's structures, in the DFT code (22 atoms): 83 s on 16 vCPUs (Intel Xeon)."]}